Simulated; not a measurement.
{"formula": "Ra2Ca2P2O", "space_group": "I4/mmm", "property": "band gap", "method": {"name": "HSE06, without phonons or spin–orbit coupling, but for the values that name the coupling", "program": "dft", "known_error": "In our tests on 150 semiconductors to which it gave 1 to 4 eV, HSE06 missed the measured gap by 0.3 eV on average, and was up to about 1 eV too narrow in ionic ones."}, "notes": ["The change that spin–orbit coupling makes to the gap is from HSE06 made self-consistent with it.", "In our tests on 16 gaps under 4 eV, HSE06 with the coupling was 0.2 eV narrower than measured on average, and it can be 1 eV narrower in an ionic crystal.", "Coordinates of k are in the reciprocal axes of the conventional cell.", "The remaining notes are on the crystal's structure and ground state.", "Nearly all the compounds of Ra from which the hull is built are copies of like elements' compounds, so a missing competing phase is likelier than usual."], "values": {"band_gap_eV": 1.18, "gap_type": "direct", "valence_top_at": "zone-boundary point k = (0, 0, 1)", "conduction_bottom_at": "zone-boundary point k = (0, 0, 1)", "least_direct_gap_eV": 1.18, "band_gap_with_spin_orbit_eV": 1.07, "least_direct_gap_with_spin_orbit_eV": 1.07}, "structure": {"cell": {"a": 4.671, "c": 17.073}, "sites": [["Ra", "4e", 0, 0, 0.1705], ["Ca", "4c", 0, 0.5, 0], ["P", "4e", 0, 0, 0.3799], ["O", "2a", 0, 0, 0]], "relaxed_in": "r²SCAN+rVV10", "starting_structure": "a guess, made by putting other elements into another crystal's structure, with its cell estimated from like compounds, by learned potentials and a fit to DFT's volumes"}, "ground_state": {"method": "r²SCAN+rVV10", "program": "dft", "energy_above_hull_meV_per_atom": 0, "band_gap_eV": 0.79, "band_gap_with_spin_orbit_eV": 0.71, "magnetic_order": "none"}, "run_times": {"this_property": ["HSE06 single point (7 atoms, 72 k-points): 7 s on 16 vCPUs (AMD EPYC).", "HSE06 single point with band energies (7 atoms, 25 k-points, bands at 1 k-point): 9 s on 16 vCPUs (Intel Xeon).", "HSE06+SOC single point with band energies (7 atoms, 25 k-points, bands at 1 k-point): 2.6 min on 32 vCPUs (Intel Xeon).", "Together these used 87 vCPU-minutes."]}}